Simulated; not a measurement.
{"capacitor": "A film of polar (Pca2₁) Hf₀.₅Zr₀.₅O₂ (111), 6 cation planes thick, at the polar bulk's lattice, between Ru(0001) electrodes, polarised upwards, with one added O atom in the bottom electrode", "model": "It's a periodic stack at 0 K, which starts as one domain with abrupt, coherent interfaces, though the search may move their outermost anions. One slab of the electrode joins the film's top to the next image's bottom, which shorts the capacitor. The cell's area is 45.3 Å², each plane has 4 of the film's cations, and the electrodes are strained onto it. The alloy is one ordered arrangement, with the same composition in every layer, so its gap can differ from a random alloy's. Unless a change is named, the film starts stoichiometric, with each face ending in a whole plane of O, one for each outermost cation. Its polar axis is at about 55° to its normal. Polarisation is counted from the cubic fluorite's, with every O kept between its two planes of cations.", "method": "Plane-wave PAW DFT in VASP 6.6.1 at 520 eV, with 4 irreducible k-points, Gaussian smearing of 0.15 eV and no spin. For each face the learned potential PET-MAD proposed structures, from a basin-hopping search of the registry and the outermost atoms' places, at one orientation of the electrode. Where it found several low ones, they were ranked by three DFT steps each, in a film of 4 cation planes whose middle was held as in the bulk. The whole stack's atoms and its third cell vector were then relaxed in r²SCAN+rVV10, with PET-MAD proposing the steps. Every other method is a single point on that structure. In that relaxed stack PET-MAD tried 24 places for the atom. After three DFT steps its best starts had 0.00 eV and 0.78 eV over the one that was relaxed in r²SCAN+rVV10, as a neutral cell. The defect repeats every 45 Å² (2.2×10¹⁴ cm⁻²), with its nearest image 7.1 Å away. A defect can trade electrons with the electrodes, and a charged one is then a sheet of charge, which can cost more than a dilute one would. The O comes from O₂ at 0 K, with no zero-point energy or correction of the molecule's binding. Where atoms took each other's sites, the defect is given where it ended. The bands' shifts are those of the electrostatic potential at the cations. A barrier is the distance from the Fermi level to the film's band edge, extrapolated to its outermost cations along the straight line of the electrostatic potential at its middle's atoms, whose slope is the field. In a polar (001) fluorite that line is fitted with a tail from each face, which falls to 31% a plane, so its field is the one that the middle would have without the faces' distortions. r²SCAN+rVV10's edges are those of a crystal that repeats the film's middle, on a Γ-centred mesh and without spin–orbit coupling. A layer's offset is null where it lacks a fifth or more of the bulk's anions.", "known_errors": "These energies have no measured values to be checked against. Faces of nearly the same energy can have very different barriers, and the search can miss a lower one. Between HfO₂, Hf₀.₅Zr₀.₅O₂ and ZrO₂ on one electrode, beyond the usual shift between those films, 30% of the barriers differed by over 0.25 eV (14% of their mean), and the worst by 2.5 eV, which can reverse the change on switching. So such a difference may come from the face that was found, and not from the film or electrode.", "numerical_checks": "The relaxation took 5 DFT points, and left a largest force of 0.016 eV/Å. A single point with spin ended with no moment over 0.05 µB.", "the_film's_bulk": {"lattice": "stress-free", "atoms_in_its_cell": 12, "that_cell's_r²SCAN+rVV10_edges_A": [5.245, 5.035, 5.057], "angles_deg": [90.0, 90.0, 90.0], "gaps_eV": {"r²SCAN+rVV10": 4.59, "PBEsol": 4.03, "LDA": 3.97, "RPBE": 4.14, "TASK": 5.33, "HSE06": 5.75}, "the_polar_phase's_r²SCAN+rVV10_polarisation_across_the_film_uC_per_cm2": 31.9, "its_PBEsol_optical_permittivity": 5.31}, "the_electrodes": {"crystal": "hcp Ru", "face": "Ru(0001)", "r²SCAN+rVV10_bulk_a_b_c_A": [2.699, 2.699, 4.255], "principal_strains_to_fit_the_film_percent": [2.6, -0.1], "atomic_planes": 6, "atoms_in_its_first_plane": {"Ru": 7}}, "energy_to_make_it_eV": {"r²SCAN+rVV10": 0.27, "PBEsol": 0.43, "LDA": -0.01, "RPBE": 0.77, "the_methods_agree_in_sign": "too close to tell", "PBEsol_on_a_finer_k-mesh": 0.44}, "without_the_defect": {"outcome": "It stays polar, with 109% of the bulk's polarisation across its middle.", "r²SCAN+rVV10_barriers_at_the_bottom_and_top_eV": {"for_electrons": [1.82, 2.02], "for_holes": [2.77, 2.56]}, "r²SCAN+rVV10_upward_field_MV_per_cm": 1.4}, "r²SCAN+rVV10_surroundings": {"the_moved_or_added_atom": {"height_above_the_bottom_cation_plane_A": -4.33, "its_nearest_atoms_A": "Ru 1.89; Ru 1.94; Ru 1.94; Ru 1.96; Ru 2.96; Ru 2.97; Ru 2.99", "Bader_charge_e": -0.89, "depth_past_the_electrode's_first_plane_of_metal_A": 1.35}, "electrons_that_the_electrode's_own_atoms_gain_at_the_bottom_and_top_by_Bader": [-0.81, -0.02], "cation_planes_from_the_bottom": {"height_A": [0.0, 2.97, 5.92, 8.87, 11.81, 14.74], "cations'_offset_above_their_layer's_anions_A": [0.15, 0.18, 0.18, 0.18, 0.17, 0.22], "that_offset_in_the_bulk_A": [0.17, 0.17, 0.17, 0.17, 0.17, 0.17], "states_at_the_Fermi_level_per_eV_and_cation": [0.039, 0.002, 0.00011, 0.00029, 0.0058, 0.11], "cations'_mean_Bader_charge_e": [2.59, 2.67, 2.67, 2.67, 2.67, 2.52], "that_offset_without_the_defect_A": [0.16, 0.19, 0.18, 0.18, 0.18, 0.23], "the_defect's_shift_of_the_bands_against_the_Fermi_level_eV": [0.06, 0.09, 0.07, 0.06, 0.03, 0.01]}}, "r²SCAN+rVV10_structure": {"formula": "O49Hf12Zr12Ru42", "cell_A": [[-3.486, 6.227, 0.0], [-7.27, 0.0, 0.0], [1.617, 1.334, 31.118]], "only_these_atoms_are_printed": "those within 4.5 Å of the defect", "atoms_x_y_z_A": "Ru -5.84 2.97 -7.32; Ru -6.36 0.32 -7.31; Ru -7.81 4.76 -7.30; Ru -3.76 1.16 -7.30; Ru -8.40 2.07 -7.30; Ru -5.22 5.66 -7.29; Ru -3.17 3.87 -7.29; Ru -4.35 2.59 -5.29; Ru -3.68 5.50 -5.21; Ru -8.75 3.55 -5.21; Ru -6.86 1.80 -5.15; Ru -4.80 0.01 -5.12; Ru -6.25 4.49 -5.12; Ru -2.23 0.91 -5.08; O -3.19 3.84 -4.33; Ru -5.76 2.97 -3.13; Ru -7.78 4.75 -3.08; Ru -3.74 1.18 -3.08; Ru -6.29 0.41 -3.04; Ru -5.30 5.64 -3.04; Ru -8.40 2.02 -3.04; Ru -3.42 3.78 -2.46; O -7.87 4.45 -1.09; O -3.34 4.21 -0.50"}, "run_times": ["r²SCAN+rVV10 relaxation of the film's bulk crystal in VASP (12 atoms): 830 s on 32 vCPUs (AMD EPYC).", "r²SCAN+rVV10, PBEsol, LDA, RPBE, TASK band edges of the film's bulk crystal in VASP (12 atoms): 117 s on 32 vCPUs (AMD EPYC).", "HSE06 band edges of the film's bulk crystal in VASP (12 atoms): 3,415 s on 32 vCPUs (AMD EPYC).", "r²SCAN+rVV10 Berry phases and PBEsol optical permittivity of the film's bulk crystal in VASP (12 atoms): 938 s on 32 vCPUs (AMD EPYC).", "r²SCAN+rVV10 relaxation of an electrode's bulk crystal in VASP (2 atoms): 217 s on 16 vCPUs (AMD EPYC).", "r²SCAN+rVV10 relaxation and single points of a molecule in VASP (2 atoms): 313 s on 16 vCPUs (AMD EPYC).", "search for an interface's structure with the learned potential PET-MAD, 2 runs (78 atoms): 348 to 415 s each on 32 vCPUs (AMD EPYC).", "first relaxation of a capacitor with the learned potential PET-MAD, 5 runs (90 to 114 atoms): 17 to 27 s each on 8 vCPUs (AMD EPYC, Intel Xeon).", "r²SCAN+rVV10 relaxation of a capacitor in VASP, with steps from PET-MAD, 8 runs (90 to 115 atoms): 1,007 to 2,888 s each on 32 vCPUs (AMD EPYC, Intel Xeon).", "search for a defect's site with the learned potential PET-MAD (114 atoms): 92 s on 32 vCPUs (Intel Xeon).", "r²SCAN+rVV10 single point of a capacitor in VASP, with Bader charges by critic2, 2 runs (114 to 115 atoms): 701 to 1,150 s each on 32 vCPUs (AMD EPYC, Intel Xeon).", "PBEsol, LDA, RPBE single points of a capacitor in VASP, 2 runs (114 to 115 atoms): 815 to 937 s each on 32 vCPUs (AMD EPYC).", "PBEsol single point of a capacitor in VASP, 2 runs (114 to 115 atoms): 729 to 1,480 s each on 32 vCPUs (AMD EPYC).", "r²SCAN+rVV10 single point of a capacitor with spin in VASP, 2 runs (114 to 115 atoms): 1,820 to 2,254 s each on 32 vCPUs (AMD EPYC, Intel Xeon).", "TASK single point of a capacitor in VASP (114 atoms): 727 s on 32 vCPUs (Intel Xeon).", "r²SCAN+rVV10 band edges and Berry phase of a crystal that repeats the film's middle in VASP (12 atoms): 73 s on 32 vCPUs (AMD EPYC)."]}